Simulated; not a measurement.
{"property": "segregation of a dopant, solute or vacancy to a planar fault", "host": "RhAl", "host_structure": "B2", "fault": "antiphase boundary on (1 1 0), with a shift of 1/2[1 -1 1]", "guest": "Cr on a site of Al", "series": ["Guests on sites of Al at the antiphase boundary on (1 1 0), with a shift of 1/2[1 -1 1] in B2 RhAl"], "definition": "A segregation energy is that of the cell with the guest at a site, less that with it at the reference, 11.6 Å from the fault's middle. A negative one means that the fault binds the guest. As the clean fault relaxed, its two sides moved 0.8 Å sideways from the ideal structure's.", "method": "r²SCAN, with plane waves and PAW, in a fixed periodic cell of 132 sites, in which the faults lie 23 Å apart and the guest 8.4 Å from its images. The learned potential PET-MAD, which knows no charge, relaxed 15 starts, with the guest or its neighbours pushed off each site. r²SCAN relaxed every atom, from each ideal site, keeping each start's symmetry. The plane waves faded out smoothly about a cutoff of 480 eV, with Gaussian smearing of 0.2 eV, and energies are taken to zero width. It was relaxed on 3×3×1 k-points, and its energy is on 9×8×2. The DFT code's search for lower electronic states ran on each final structure, on the coarser mesh, and included magnetic ones. PBEsol and RPBE repeated the main sites as single points on r²SCAN's structures, at 390 and 390 eV. The structures were scaled by 0.998 for PBEsol and 1.014 for RPBE, which brings the pure host to that functional's own volume. There is no spin–orbit coupling, and no vibration or temperature. Neighbours are listed out to 3.15 Å, or to 1.22 times the nearest one's distance if that is more.", "known_errors": "These segregation energies haven't been checked against measurements. Wider or longer cells, or denser k-meshes, moved the energies of ten substitutional solutes in nonmagnetic elemental metals by 0.005 eV (5%) on average, and at most by 0.02. Larger cells weren't tried in compounds. A search with three times the starts and no symmetry changed one of 13 cases drawn at random, none of them an interstitial, by over 0.01 eV. That was Ni in TiN, by 0.06, which can leave its site in several directions. A metal's expansion is an estimate, corrected by the finer mesh's stress and a guessed stiffness, and can differ by 0.05 Å from its relaxed structure's.", "segregation_energy_on_the_site_nearest_the_fault's_middle_eV": {"r2SCAN": 0.097, "PBEsol": 0.059, "RPBE": 0.102}, "agreement": "The methods agree on the sign. They span 0.043, or 50% of their mean size.", "sites": [{"height_ang": 1.07, "segregation_energy_eV": {"r2SCAN": 0.097, "PBEsol": 0.059, "RPBE": 0.102}, "r2SCAN": {"without_the_guest": {"neighbours_ang": "1 Rh at 2.560, 2 Rh at 2.568, 2 Rh at 2.594, 2 Rh at 2.648, 2 Al at 2.847, 1 Al at 2.946, 2 Al at 2.979, 1 Al at 3.026", "bader_charge_e": 2.0}, "neighbours_ang": "1 Rh at 2.530, 2 Rh at 2.582, 2 Rh at 2.633, 2 Rh at 2.720, 2 Al at 2.776, 1 Al at 2.951, 1 Al at 2.958, 1 Al at 3.002, 1 Al at 3.058", "move_off_the_site_ang": 0.08, "bader_charge_e": 0.88, "moment_muB": 2.94, "segregation_on_the_coarser_mesh_eV": 0.081}}, {"height_ang": 3.18, "segregation_energy_eV": {"r2SCAN": 0.118, "PBEsol": 0.022, "RPBE": 0.082}, "r2SCAN": {"without_the_guest": {"neighbours_ang": "2 Rh at 2.518, 4 Rh at 2.580, 2 Rh at 2.621, 1 Al at 2.946, 2 Al at 2.979, 1 Al at 2.987, 1 Al at 3.003, 1 Al at 3.026", "bader_charge_e": 2.14}, "neighbours_ang": "2 Rh at 2.538, 2 Rh at 2.591, 2 Rh at 2.606, 2 Rh at 2.649, 1 Al at 2.931, 3 Al at 2.965, 1 Al at 2.992, 1 Al at 3.003", "move_off_the_site_ang": 0.01, "bader_charge_e": 0.95, "moment_muB": 2.85, "segregation_on_the_coarser_mesh_eV": 0.09}}, {"height_ang": 5.31, "segregation_energy_eV": {"r2SCAN": 0.163}, "r2SCAN": {"without_the_guest": {"neighbours_ang": "2 Rh at 2.539, 4 Rh at 2.580, 2 Rh at 2.595, 3 Al at 2.979, 2 Al at 2.986, 1 Al at 3.003", "bader_charge_e": 2.15}, "neighbours_ang": "2 Rh at 2.572, 2 Rh at 2.603, 2 Rh at 2.609, 2 Rh at 2.620, 1 Al at 2.951, 3 Al at 2.961, 1 Al at 2.978, 1 Al at 2.989", "move_off_the_site_ang": 0.01, "bader_charge_e": 0.93, "moment_muB": 3.02, "segregation_on_the_coarser_mesh_eV": 0.14}}, {"height_ang": 9.53, "segregation_energy_eV": {"r2SCAN": 0.022}, "r2SCAN": {"without_the_guest": {"neighbours_ang": "2 Rh at 2.570, 6 Rh at 2.580, 5 Al at 2.979, 1 Al at 2.984", "bader_charge_e": 2.15}, "neighbours_ang": "2 Rh at 2.606, 6 Rh at 2.613, 5 Al at 2.958, 1 Al at 2.963", "move_off_the_site_ang": 0.0, "bader_charge_e": 0.9, "moment_muB": 3.14, "segregation_on_the_coarser_mesh_eV": 0.01}}, {"height_ang": 11.64, "role": "the reference", "stands_at_eV": 0.0, "r2SCAN": {"without_the_guest": {"neighbours_ang": "8 Rh at 2.579, 6 Al at 2.979", "bader_charge_e": 2.15}, "neighbours_ang": "8 Rh at 2.613, 6 Al at 2.958", "move_off_the_site_ang": 0.0, "bader_charge_e": 0.9, "moment_muB": 3.15}}], "relaxation_volume_at_the_reference_from_the_cell's_pressure_r2SCAN_ang3": 1.6, "clean_fault_r2SCAN": {"energy_mJ_per_m2": 744, "expansion_along_the_normal_ang": 0.2, "volume_for_each_site_ang3": 13.33}, "perfect_crystal_r2SCAN": {"space_group": "Pm-3m (221)", "unstrained_cell_to_which_the_indices_refer": {"a_ang": 2.979, "b_ang": 2.979, "c_ang": 2.979, "alpha": 90.0, "beta": 90.0, "gamma": 90.0}, "bulk_modulus_at_fixed_shape_and_sites_GPa": 213}, "structures_r2SCAN": {"about": "The atoms are those nearest the guest, in Å from it, with z along the fault's normal.", "cell_ang": [[0.0, 8.425, 0.0], [-8.936, 0.0, 0.0], [-1.489, 0.828, 23.366]], "at_a_height_of_1.07_ang": ["Cr 0.000 0.000 0.000", "Rh 0.006 1.176 -2.240", "Rh -1.491 -2.099 0.175", "Rh 1.497 -2.098 0.173", "Rh -1.486 2.166 0.155", "Rh 1.492 2.166 0.155", "Rh -1.496 -0.030 2.270", "Rh 1.502 -0.031 2.267", "Al -1.488 -0.950 -2.140", "Al 1.495 -0.949 -2.139", "Al -2.950 0.022 0.081", "Al 2.957 0.023 0.080", "Al 0.003 2.058 2.185", "Al 0.004 -2.126 2.198", "Rh 0.005 -3.066 -2.227", "Rh -2.963 1.145 -2.220", "Rh 2.973 1.146 -2.222", "Al 0.004 -4.188 0.083", "Al -1.495 3.282 -2.152", "Al 1.502 3.282 -2.152", "Al -2.977 2.077 2.195", "Al 2.984 2.076 2.195", "Al -2.977 -2.138 2.199", "Al 2.983 -2.138 2.199", "Al 0.004 -0.041 4.319", "Rh 0.003 -0.884 -4.329", "Al -1.489 1.218 -4.265", "Al 1.497 1.218 -4.266"], "at_the_reference": ["Cr 0.000 0.000 0.000", "Rh 1.507 0.000 2.132", "Rh -1.507 0.000 -2.132", "Rh -1.508 0.000 2.134", "Rh 1.508 0.000 -2.134", "Rh 1.509 -2.134 0.000", "Rh 1.509 2.134 -0.001", "Rh -1.509 -2.134 0.001", "Rh -1.509 2.134 0.000", "Al 2.956 0.000 0.000", "Al -2.956 0.000 0.000", "Al 0.000 -2.090 -2.093", "Al 0.000 2.090 2.093", "Al 0.000 -2.091 2.093", "Al 0.000 2.091 -2.093", "Al 0.000 4.213 0.000", "Al 2.977 -2.107 2.109", "Al 2.977 -2.106 -2.109", "Al 2.977 2.106 2.109", "Al 2.977 2.107 -2.110", "Al -2.977 -2.107 2.110", "Al -2.977 -2.106 -2.109", "Al -2.977 2.106 2.109", "Al -2.977 2.107 -2.109", "Al 0.000 -0.002 4.221", "Al 0.000 0.002 -4.221"]}, "run_times": ["r²SCAN relaxation of the perfect crystal, in the DFT code (2 atoms): 13 s on 8 vCPUs (AMD EPYC).", "a search of a boundary's structures on the learned potential PET-MAD (22 atoms): 45 s on 16 vCPUs (AMD EPYC).", "r²SCAN relaxation of a fault, with single points of it and of the perfect crystal, in the DFT code (22 atoms): 514 s on 16 vCPUs (AMD EPYC).", "a search of a guest's sites and forms on the learned potential PET-MAD (132 atoms): 50 s on 16 vCPUs (AMD EPYC).", "r²SCAN runs of the wide cell without a guest, in the DFT code, 2 runs (132 atoms): 329 to 356 s each on 16 vCPUs (AMD EPYC, Intel Xeon).", "r²SCAN relaxation and single point of a guest at one site, in the DFT code (132 atoms): 1,278 s on 32 vCPUs (AMD EPYC).", "r²SCAN relaxation and single point of a guest at one site, in the DFT code, 4 runs (132 atoms): 56 to 66 s each on one H100.", "PBEsol search for the perfect crystal's volume, in the DFT code (2 atoms): 5 s on 8 vCPUs (AMD EPYC).", "PBEsol single points on r²SCAN's structures, in the DFT code (132 atoms): 780 s on 16 vCPUs (Intel Xeon).", "PBEsol single points on r²SCAN's structures, in the DFT code, 2 runs (132 atoms): 33 to 35 s each on one H100.", "RPBE search for the perfect crystal's volume, in the DFT code (2 atoms): 7 s on 8 vCPUs (AMD EPYC).", "RPBE single points on r²SCAN's structures, in the DFT code (132 atoms): 1,283 s on 16 vCPUs (Intel Xeon).", "RPBE single points on r²SCAN's structures, in the DFT code, 2 runs (132 atoms): 34 to 35 s each on one H100."]}